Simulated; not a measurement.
{"property": "energy of a planar fault in a random alloy", "host": "Cu", "host_structure": "fcc", "alloy": "Cu(1−x)Al(x) at x = 0.167", "fault": "midpoint of the slip by 1/6[1 1 -2] on (1 1 1)", "series": ["The midpoint of the slip by 1/6[1 1 -2] on (1 1 1) in fcc Cu(1−x)Al(x)"], "definition": "The energy is the excess over the same cell before it slips, for each unit of area. The midpoint lies at or near the top of the slip's barrier. It's the mean over six planes, each slipped in turn, with no atoms changing places, and so with no segregation. The alloy is taken as random, in the host's structure, and needn't be stable so.", "method": "r²SCAN, with plane waves and PAW, in a leaning periodic cell of 72 atoms with no vacuum, and one fault in its 13 Å. The cell is a special quasirandom one of our own making, with as many guests in each plane, annealed so that their pairs, and the changes in those on slipping, are near a random alloy's. Its volume and atoms were relaxed. After each slip the atoms and the cell's height relaxed again, with each atomic plane's centre held sideways. The plane waves faded out smoothly about a cutoff of 450 eV, with Gaussian smearing of 0.2 eV, and energies are taken to zero width. It was relaxed on 3×3×2 k-points, and its energy is on 6×6×4. The DFT code's search for lower electronic states ran on each final structure, on the coarser mesh, and included magnetic ones. PBEsol and RPBE repeated every slip as single points on r²SCAN's structures, at 360 and 360 eV. The structures were scaled by 0.997 for PBEsol and 1.027 for RPBE, which brings the pure host to that functional's own volume. There is no spin–orbit coupling, and no vibration or temperature. r²SCAN took 3 such cells, from different seeds, and the energy is their mean. The other methods took the first alone, and add r²SCAN's change from that to the mean. The details below are the first's.", "known_errors": "The energy of slip hasn't been checked against measurements. Denser k-meshes moved three metallic alloys' energies by about 2 mJ/m² or less, which is up to a third of a small one. Six pure metals in this short cell were within 3 mJ/m² of their own records, which is 16% for Ag. Dilute cells from different seeds can be alike, and then understate the error. ", "fault_energy_mJ_per_m2": {"r2SCAN": 146, "PBEsol": 145, "RPBE": 126}, "agreement": "The methods agree on the sign. They span 20, or 14% of their mean size.", "by_cell_r2SCAN_mJ_per_m2": [148, 141, 149], "by_slip_mJ_per_m2": {"r2SCAN": [143, 161, 127, 170, 156, 133], "PBEsol": [141, 162, 126, 169, 157, 132], "RPBE": [124, 140, 109, 144, 138, 113]}, "standard_deviation_of_single_slips_r2SCAN_mJ_per_m2": 16.9, "at_the_fault_r2SCAN": {"on_the_coarser_mesh_mJ_per_m2": 145, "expansion_along_the_normal_ang": 0.05, "bonds_across_a_plane": {"Al–Al": {"count": 0.8, "mean_ang": 2.715}, "Al–Cu": {"count": 9.3, "mean_ang": 2.629}, "Cu–Cu": {"count": 18.2, "mean_ang": 2.539}}}, "before_the_slip_r2SCAN": {"a_ang": 3.627, "a_over_the_host's": 1.0143, "bonds_in_the_cell": {"Al–Al": {"count": 12.0, "mean_ang": 2.717}, "Al–Cu": {"count": 120.0, "mean_ang": 2.558}, "Cu–Cu": {"count": 300.0, "mean_ang": 2.562}}, "mean_bader_charges_e": {"Cu": -0.3, "Al": 1.51}, "cell_ang": [[7.693, -4.442, 0.0], [0.0, 8.884, 0.0], [0.0, 0.0, 12.563]], "atoms_ang": ["Cu 1.297 0.738 1.063", "Cu 2.581 2.944 1.022", "Cu 3.827 0.757 1.022", "Cu 5.103 2.951 1.073", "Cu 6.392 0.707 1.083", "Cu 0.019 7.350 1.070", "Cu 1.297 5.159 1.040", "Cu 2.534 -1.478 1.058", "Cu 3.851 5.171 1.037", "Al 5.031 -1.458 0.956", "Al 6.458 -3.777 1.047", "Cu -0.016 2.948 1.063", "Cu 2.594 1.459 3.140", "Cu 3.891 3.722 3.147", "Cu 5.122 1.509 3.128", "Cu 6.437 3.708 3.142", "Cu 0.013 5.895 3.155", "Cu 1.288 -0.742 3.146", "Cu 2.576 5.943 3.130", "Cu 3.832 -0.726 3.125", "Cu 5.139 -2.957 3.122", "Al 6.353 -0.748 3.165", "Cu 0.027 1.480 3.170", "Al 1.412 3.667 3.092", "Cu 0.013 0.037 5.233", "Cu 1.312 2.235 5.260", "Cu 2.552 0.014 5.209", "Cu 3.830 2.252 5.225", "Cu 5.113 0.050 5.219", "Al 6.362 2.326 5.238", "Al 0.079 4.480 5.302", "Cu 1.289 6.697 5.236", "Cu 2.608 4.484 5.234", "Cu 3.845 -2.190 5.204", "Cu 5.133 4.507 5.223", "Cu 6.431 -2.178 5.262", "Cu 1.288 0.700 7.323", "Cu 2.591 2.978 7.341", "Cu 3.787 0.752 7.283", "Cu 5.115 2.979 7.324", "Cu 6.410 0.720 7.310", "Cu 0.004 7.394 7.324", "Cu 1.295 5.181 7.376", "Cu 2.534 -1.496 7.305", "Cu 3.846 5.183 7.315", "Al 5.048 -1.468 7.318", "Cu 6.413 -3.678 7.305", "Al 0.091 2.894 7.448", "Cu 2.519 1.486 9.421", "Cu 3.837 3.714 9.414", "Al 5.030 1.414 9.347", "Al 6.429 3.787 9.368", "Cu -0.056 5.935 9.449", "Cu 1.292 -0.756 9.403", "Cu 2.559 5.902 9.400", "Cu 3.794 -0.761 9.409", "Cu 5.116 -2.945 9.427", "Cu 6.408 -0.759 9.424", "Cu 0.020 1.473 9.489", "Cu 1.287 3.718 9.484", "Cu 0.026 -0.040 11.520", "Cu 1.282 2.214 11.541", "Cu 2.557 0.008 11.512", "Cu 3.823 2.211 11.499", "Cu 5.117 -0.018 11.470", "Al 6.350 2.183 11.622", "Cu 0.003 4.425 11.543", "Al 1.367 6.632 11.504", "Cu 2.591 4.410 11.523", "Cu 3.852 -2.243 11.467", "Cu 5.130 4.426 11.504", "Cu 6.419 -2.237 11.525"]}, "run_times": ["r²SCAN relaxation of the perfect crystal, in the DFT code (1 atoms): 12 s on 8 vCPUs (AMD EPYC).", "r²SCAN relaxation and single point of the perfect alloy, in the DFT code, 3 runs (72 atoms): 547 to 794 s each on 16 vCPUs (AMD EPYC).", "r²SCAN relaxation and single point of the alloy, slipped on one plane, in the DFT code, 18 runs (72 atoms): 363 to 572 s each on 16 vCPUs (AMD EPYC).", "PBEsol search for the perfect crystal's volume, in the DFT code (1 atoms): 4 s on 8 vCPUs (AMD EPYC).", "PBEsol single points on r²SCAN's structures, in the DFT code, 7 runs (72 atoms): 144 to 247 s each on 16 vCPUs (AMD EPYC).", "RPBE search for the perfect crystal's volume, in the DFT code (1 atoms): 6 s on 8 vCPUs (AMD EPYC).", "RPBE single points on r²SCAN's structures, in the DFT code, 7 runs (72 atoms): 139 to 178 s each on 16 vCPUs (AMD EPYC)."]}